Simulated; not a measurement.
{"subject": "Diffusion of Ru along the Σ5 (001) twist boundary of Ir (fcc)", "series": ["Solutes and the host's own atoms diffusing along the Σ5 (001) twist boundary of Ir (fcc), in which the moving element changes", "Diffusion of Ru along grain boundaries of Ir (fcc), in which the boundary changes", "Diffusion of Ru along the Σ5 (001) twist boundary of metals, in which the host changes"], "method": "Plane-wave PAW r²SCAN, at a cutoff of 570 eV, with no spin–orbit coupling, zero-point energy, tunnelling or entropy. The periodic cell has 140 sites and one defect, 8.6 Å from its images. Its size is fixed, as are the atoms at its second boundary, 13.7 Å away. The perfect crystal's cell has 108 sites, and meshes that are about as dense. A learned potential proposed the defect's forms and the hops between them, some of several atoms at once, within about 4.5 Å of the boundary. An optimiser of ours then relaxed on r²SCAN's forces the forms that might be lowest, and the forms and saddles of the lowest routes, aiming at 0.03 eV/Å, on 5 k-points and with a Gaussian smearing of 0.25 eV. Those runs had no spin. It passed by those of the host's hops that the potential, corrected by the case's DFT results, put about 0.3 eV or more under their route's top. For some lesser hop it found only a path that stays under the route's top, and no saddle. Hops in which atoms pass from site to site in a ring round the cell were left out. Each relaxed hop was traced from end to end, in steps that move no atom by more than about 1 Å, so a short one may have no points but its ends and its top. No frequencies were calculated. Each energy is a single point on 28 k-points, with a search for lower electronic states, extrapolated from a smearing of 0.15 eV. There the program solves a few k-points and interpolates to the rest, and the search's trials take a coarser mesh. The other methods are such single points on r²SCAN's deciding structures, on 28 k-points, scaled to their own volume of Ir: PBEsol (360 eV, lengths × 0.9959) and RPBE (360 eV, lengths × 1.011). Lengths, charges and moments are r²SCAN's. A route is a chain of hops that carries Ru on without end, at least partly along the named direction, and its migration barrier is its highest point over that defect's lowest form. A guest and its vacancy or extra atom travel together, within about half the cell's width, so routes on which they part are left out. Each activation energy counts from the lowest state in its own cell, so where the boundary binds the mover it can have a higher one than the crystal and still carry more. An activation energy adds the cost of forming that defect from the lowest state of Ru in the same cell, with the host's atoms taken from or given to the perfect crystal.", "known_errors": "In random cases without a gap, a second search, twice as hard and on another potential, changed the easiest direction's value by 0.03 eV on average (2% of the mean value), and by over 0.1 eV in 4 of 32, and the other direction's by 0.02 eV on average (1% of the mean value), and by over 0.1 eV in 3 of 32. In tests, mostly of metals' grain boundaries, a new search in a cell of about twice the area changed the easiest direction's value by 0.15 eV on average (8% of the mean value), and by over 0.1 eV in 7 of 12, and the other direction's by 0.13 eV on average (6% of the mean value), and by over 0.1 eV in 3 of 11. One ordered boundary or interface at 0 K isn't a real one, which is more disordered and has many routes.", "lab_check": "This sort missed its lab check, of activation energies in metals. Differences between guests in one metal were off by 0.41 eV, or 148% of their measured size. Differences between metals' self-diffusion were off by 0.50 eV, or 54% of their measured size. Most guests' measurements are of the triple product, which includes segregation, and were compared with the route's top over the guest in the perfect crystal. The median of three of our higher-energy boundaries stood for a polycrystal. Each was taken in its easiest direction, though a real polycrystal needs the harder ones too.", "clean_boundary": {"method": "r²SCAN", "crystal": "fcc", "sigma": 5, "disorientation_deg": 36.87, "energy_J_m2": 1.34, "excess_volume_A": 0.26, "work_of_separation_J_m2": 4.97, "roomiest_hole_radius_A": 2.02, "roomiest_hole_radius_in_the_bulk_A": 1.92, "repeat_in_coincidence_cells": 1, "found_by": "A search of 1,067 trials on interatomic potentials, ranked by the learned PET-MAD, varied the grains' slide, the boundary's number of atoms and its repeat, at the crystal's composition. r²SCAN relaxed the lowest candidates, and this is the lowest of those that ended soundly, or the simplest that ties with it."}, "doubts": ["Some of these results are doubtful; see the notes after them."], "in_the_perfect_crystal": [{"defect": "Ru on a site", "searched": {"PET-MAD": {"starts": 5, "forms": 1}, "r²SCAN": {"forms": 1}}, "forms": [{"form": "A", "Ru": {"neighbours_A": {"Ir": [2.71, 2.71, 2.71, 2.71, 2.71, 2.71, 2.71, 2.71, 2.71, 2.71, 2.71, 2.71]}, "next_atom_beyond_those_A": 3.84, "Voronoi_volume_A3": 14.0, "from_the_nearest_Ir_site_A": 0.0, "Bader_charge_e": 0.38}, "over_the_lowest_form_eV": {"r²SCAN": 0.0}}], "lowest_form_over_the_lowest_state_of_Ru_here_eV": {"r²SCAN": 0.0, "PBEsol": 0.0, "RPBE": 0.0}}, {"defect": "Ru in place of Ir, with one Ir vacancy", "searched": {"PET-MAD": {"starts": 20, "forms": 5, "paths": 9}, "r²SCAN": {"forms": 5, "paths": 2}}, "forms": [{"form": "A", "Ru": {"neighbours_A": {"Ir": [2.7, 2.7, 2.7, 2.7, 2.71, 2.71, 2.72, 2.72, 2.72, 2.72, 2.73, 2.73]}, "next_atom_beyond_those_A": 3.83, "Voronoi_volume_A3": 14.1, "from_the_nearest_Ir_site_A": 0.02, "Bader_charge_e": 0.4}, "emptiest_Ir_site_before_it_was_emptied": {"neighbours_A": {"Ir": [2.72, 2.72, 2.72, 2.72, 2.72, 2.72, 2.72, 2.72, 2.72, 2.72, 2.72, 2.72]}, "next_atom_beyond_those_A": 3.84, "Voronoi_volume_A3": 14.2}, "nearest_atom_to_that_site_now_A": 2.68, "Ru_to_that_A": 5.42, "over_the_lowest_form_eV": {"r²SCAN": 0.0}}, {"form": "B", "Ru": {"neighbours_A": {"Ir": [2.71, 2.71, 2.71, 2.71, 2.71, 2.71, 2.71, 2.71, 2.71, 2.71, 2.73, 2.73]}, "next_atom_beyond_those_A": 3.84, "Voronoi_volume_A3": 14.1, "from_the_nearest_Ir_site_A": 0.0, "Bader_charge_e": 0.38}, "emptiest_Ir_site_before_it_was_emptied": {"neighbours_A": {"Ir": [2.72, 2.72, 2.72, 2.72, 2.72, 2.72, 2.72, 2.72, 2.72, 2.72, 2.72, 2.72]}, "next_atom_beyond_those_A": 3.84, "Voronoi_volume_A3": 14.2}, "nearest_atom_to_that_site_now_A": 2.68, "Ru_to_that_A": 6.08, "over_the_lowest_form_eV": {"r²SCAN": 0.03}}, {"form": "C", "Ru": {"neighbours_A": {"Ir": [2.67, 2.68, 2.68, 2.68, 2.69, 2.69, 2.7, 2.72, 2.72, 2.72, 2.72]}, "next_atom_beyond_those_A": 3.8, "Voronoi_volume_A3": 14.9, "from_the_nearest_Ir_site_A": 0.02, "Bader_charge_e": 0.39}, "emptiest_Ir_site_before_it_was_emptied": {"neighbours_A": {"Ir": [2.72, 2.72, 2.72, 2.72, 2.72, 2.72, 2.72, 2.72, 2.72, 2.72, 2.72, 2.72]}, "next_atom_beyond_those_A": 3.84, "Voronoi_volume_A3": 14.2}, "nearest_atom_to_that_site_now_A": 2.67, "Ru_to_that_A": 2.7, "over_the_lowest_form_eV": {"r²SCAN": 0.14}}], "lowest_form_over_the_lowest_state_of_Ru_here_eV": {"r²SCAN": 1.66, "PBEsol": 1.9, "RPBE": 1.57}, "main_hops": [{"hop": 1, "between_forms": ["C", "C"], "atoms_that_move_A": [["Ru", 2.68]], "Ru_at_the_top": {"neighbours_A": {"Ir": [2.47, 2.47, 2.47, 2.47, 2.92, 2.92, 2.93, 2.93]}, "next_atom_beyond_those_A": 3.58, "Voronoi_volume_A3": 17.6, "Bader_charge_e": 0.53, "moment_muB": 1.6}, "top_over_its_two_ends_eV": {"r²SCAN": [2.61, 2.61]}, "top_over_the_lowest_form_eV": {"r²SCAN": 2.76}}], "lowest_route_in_any_direction": {"hops_in_a_repeat": 4, "repeat_A": 2.72, "highest_hop": 1, "migration_barrier_eV": {"r²SCAN": 2.76, "PBEsol": 3.0, "RPBE": 2.68}}}, {"defect": "Ru as an interstitial, or on a site beside an interstitial Ir atom", "not_calculated": "The learned potential put this defect's forms, and any routes that it found, over 1 eV above another's."}], "at_the_boundary": [{"defect": "Ru on a site", "searched": {"PET-MAD": {"starts": 36, "forms": 20}, "r²SCAN": {"forms": 11}}, "forms": [{"form": "A", "Ru": {"height_A": 2.98, "neighbours_A": {"Ir": [2.64, 2.64, 2.65, 2.69, 2.7, 2.71, 2.72, 2.73, 2.73, 2.73, 2.73, 2.83]}, "next_atom_beyond_those_A": 3.82, "Voronoi_volume_A3": 14.0, "from_the_nearest_Ir_site_A": 0.02, "Bader_charge_e": 0.4}, "over_the_lowest_form_eV": {"r²SCAN": 0.0}}, {"form": "B", "Ru": {"height_A": 3.02, "neighbours_A": {"Ir": [2.65, 2.65, 2.65, 2.65, 2.71, 2.71, 2.71, 2.71, 2.71, 2.71, 2.71, 2.71]}, "next_atom_beyond_those_A": 3.84, "Voronoi_volume_A3": 13.8, "from_the_nearest_Ir_site_A": 0.01, "Bader_charge_e": 0.37}, "over_the_lowest_form_eV": {"r²SCAN": 0.04}}], "lowest_form_over_the_lowest_state_of_Ru_here_eV": {"r²SCAN": 0.0, "PBEsol": 0.0, "RPBE": 0.0}}, {"defect": "Ru in place of Ir, with one Ir vacancy", "searched": {"PET-MAD": {"starts": 292, "forms": 339, "paths": 569}, "r²SCAN": {"forms": 41, "paths": 18, "further_tops_looked_at": 2}}, "forms": [{"form": "A", "Ru": {"height_A": 2.98, "neighbours_A": {"Ir": [2.63, 2.64, 2.65, 2.69, 2.71, 2.72, 2.72, 2.72, 2.73, 2.74, 2.74, 2.81]}, "next_atom_beyond_those_A": 3.82, "Voronoi_volume_A3": 14.0, "from_the_nearest_Ir_site_A": 0.02, "Bader_charge_e": 0.4}, "emptiest_Ir_site_before_it_was_emptied": {"height_A": 3.04, "neighbours_A": {"Ir": [2.67, 2.67, 2.67, 2.67, 2.71, 2.71, 2.71, 2.71, 2.72, 2.72, 2.72, 2.73]}, "next_atom_beyond_those_A": 3.83, "Voronoi_volume_A3": 13.9}, "nearest_atom_to_that_site_now_A": 2.56, "Ru_to_that_A": 3.84, "over_the_lowest_form_eV": {"r²SCAN": 0.0}}, {"form": "B", "Ru": {"height_A": 2.98, "neighbours_A": {"Ir": [2.63, 2.64, 2.65, 2.68, 2.71, 2.71, 2.72, 2.72, 2.73, 2.74, 2.74, 2.81]}, "next_atom_beyond_those_A": 3.82, "Voronoi_volume_A3": 14.0, "from_the_nearest_Ir_site_A": 0.02, "Bader_charge_e": 0.4}, "emptiest_Ir_site_before_it_was_emptied": {"height_A": 3.03, "neighbours_A": {"Ir": [2.67, 2.67, 2.67, 2.67, 2.71, 2.71, 2.71, 2.71, 2.73, 2.73, 2.73, 2.73]}, "next_atom_beyond_those_A": 3.82, "Voronoi_volume_A3": 13.9}, "nearest_atom_to_that_site_now_A": 2.56, "Ru_to_that_A": 3.83, "over_the_lowest_form_eV": {"r²SCAN": 0.01}}, {"form": "C", "Ru": {"height_A": 1.16, "neighbours_A": {"Ir": [2.46, 2.6, 2.63, 2.65, 2.66, 2.66, 2.69, 2.75, 2.8]}, "next_atom_beyond_those_A": 3.37, "Voronoi_volume_A3": 16.0, "from_the_nearest_Ir_site_A": 0.03, "Bader_charge_e": 0.37}, "emptiest_Ir_site_before_it_was_emptied": {"height_A": 1.17, "neighbours_A": {"Ir": [2.5, 2.66, 2.66, 2.67, 2.67, 2.69, 2.69, 2.74, 2.75, 2.78]}, "next_atom_beyond_those_A": 3.48, "Voronoi_volume_A3": 15.0}, "nearest_atom_to_that_site_now_A": 2.39, "Ru_to_that_A": 2.72, "over_the_lowest_form_eV": {"r²SCAN": 0.52}}, {"form": "D", "Ru": {"height_A": 1.16, "neighbours_A": {"Ir": [2.46, 2.61, 2.64, 2.65, 2.66, 2.67, 2.69, 2.75, 2.78]}, "next_atom_beyond_those_A": 3.38, "Voronoi_volume_A3": 16.0, "from_the_nearest_Ir_site_A": 0.03, "Bader_charge_e": 0.37}, "emptiest_Ir_site_before_it_was_emptied": {"height_A": 1.17, "neighbours_A": {"Ir": [2.5, 2.66, 2.66, 2.67, 2.67, 2.69, 2.69, 2.74, 2.75, 2.79]}, "next_atom_beyond_those_A": 3.48, "Voronoi_volume_A3": 15.0}, "nearest_atom_to_that_site_now_A": 2.39, "Ru_to_that_A": 2.73, "over_the_lowest_form_eV": {"r²SCAN": 0.54}}, {"form": "E", "Ru": {"height_A": 1.16, "neighbours_A": {"Ir": [2.46, 2.6, 2.64, 2.65, 2.66, 2.66, 2.69, 2.75, 2.79]}, "next_atom_beyond_those_A": 3.36, "Voronoi_volume_A3": 16.0, "from_the_nearest_Ir_site_A": 0.04, "Bader_charge_e": 0.37}, "emptiest_Ir_site_before_it_was_emptied": {"height_A": 1.17, "neighbours_A": {"Ir": [2.5, 2.66, 2.66, 2.67, 2.67, 2.69, 2.69, 2.73, 2.75, 2.79]}, "next_atom_beyond_those_A": 3.48, "Voronoi_volume_A3": 15.0}, "nearest_atom_to_that_site_now_A": 2.38, "Ru_to_that_A": 2.71, "over_the_lowest_form_eV": {"r²SCAN": 0.56}}, {"form": "F", "Ru": {"height_A": 1.16, "neighbours_A": {"Ir": [2.46, 2.6, 2.64, 2.65, 2.66, 2.66, 2.69, 2.76, 2.8]}, "next_atom_beyond_those_A": 3.37, "Voronoi_volume_A3": 16.0, "from_the_nearest_Ir_site_A": 0.03, "Bader_charge_e": 0.37}, "emptiest_Ir_site_before_it_was_emptied": {"height_A": 1.17, "neighbours_A": {"Ir": [2.5, 2.66, 2.66, 2.67, 2.67, 2.69, 2.69, 2.73, 2.75, 2.79]}, "next_atom_beyond_those_A": 3.48, "Voronoi_volume_A3": 15.0}, "nearest_atom_to_that_site_now_A": 2.39, "Ru_to_that_A": 2.72, "over_the_lowest_form_eV": {"r²SCAN": 0.57}}], "lowest_form_over_the_lowest_state_of_Ru_here_eV": {"r²SCAN": 1.13, "PBEsol": 1.4, "RPBE": 1.1}, "main_hops": [{"hop": 1, "between_forms": ["D", "C"], "atoms_that_move_A": [["Ru", 2.71]], "Ru_at_the_top": {"height_A": 0.9, "neighbours_A": {"Ir": [2.45, 2.46, 2.54, 2.55, 2.92, 2.93, 2.94, 2.97]}, "next_atom_beyond_those_A": 3.52, "Voronoi_volume_A3": 17.9, "Bader_charge_e": 0.45, "moment_muB": 0.83}, "top_over_its_two_ends_eV": {"r²SCAN": [1.06, 1.09]}, "top_over_the_lowest_form_eV": {"r²SCAN": 1.61}}, {"hop": 2, "between_forms": ["E", "F"], "atoms_that_move_A": [["Ru", 2.7]], "Ru_at_the_top": {"height_A": 0.9, "neighbours_A": {"Ir": [2.45, 2.46, 2.54, 2.54, 2.92, 2.94, 2.94, 2.96]}, "next_atom_beyond_those_A": 3.52, "Voronoi_volume_A3": 17.9, "Bader_charge_e": 0.45, "moment_muB": 0.86}, "top_over_its_two_ends_eV": {"r²SCAN": [1.07, 1.06]}, "top_over_the_lowest_form_eV": {"r²SCAN": 1.63}}], "lowest_route_along_[310]": {"hops_in_a_repeat": 18, "repeat_A": {"[310]": 6.08, "[-130]": 0.0}, "highest_hop": 1, "migration_barrier_eV": {"r²SCAN": 1.61, "PBEsol": 1.58, "RPBE": 1.45}}, "lowest_route_along_[-130]": {"hops_in_a_repeat": 18, "repeat_A": {"[310]": 0.0, "[-130]": 6.08}, "highest_hop": 2, "migration_barrier_eV": {"r²SCAN": 1.63, "PBEsol": 1.61, "RPBE": 1.48}}}, {"defect": "Ru as an interstitial, or on a site beside an interstitial Ir atom", "searched": {"PET-MAD": {"starts": 260, "forms": 169, "paths": 1614}, "r²SCAN": {"forms": 30, "paths": 14, "further_tops_looked_at": 19}}, "forms": [{"form": "A", "Ru": {"height_A": 3.11, "neighbours_A": {"Ir": [2.62, 2.65, 2.67, 2.67, 2.68, 2.69, 2.69, 2.69, 2.71, 2.71, 2.74, 2.8]}, "next_atom_beyond_those_A": 3.77, "Voronoi_volume_A3": 13.8, "from_the_nearest_Ir_site_A": 0.13, "Bader_charge_e": 0.4}, "Ir_atom_farthest_off_a_site": {"height_A": 0.66, "neighbours_A": {"Ir": [2.56, 2.59, 2.6, 2.65, 2.68, 2.69, 2.7, 2.72, 2.75, 2.77, 2.84]}, "next_atom_beyond_those_A": 3.67, "Voronoi_volume_A3": 14.4, "from_the_nearest_Ir_site_A": 1.29}, "Ru_to_that_A": 3.77, "host_atoms_well_off_their_sites": 6, "over_the_lowest_form_eV": {"r²SCAN": 0.0}}, {"form": "B", "Ru": {"height_A": 3.11, "neighbours_A": {"Ir": [2.62, 2.65, 2.66, 2.68, 2.68, 2.69, 2.69, 2.69, 2.71, 2.71, 2.73, 2.81]}, "next_atom_beyond_those_A": 3.77, "Voronoi_volume_A3": 13.8, "from_the_nearest_Ir_site_A": 0.13, "Bader_charge_e": 0.4}, "Ir_atom_farthest_off_a_site": {"height_A": 0.65, "neighbours_A": {"Ir": [2.56, 2.6, 2.6, 2.65, 2.68, 2.69, 2.69, 2.72, 2.75, 2.77, 2.84]}, "next_atom_beyond_those_A": 3.68, "Voronoi_volume_A3": 14.4, "from_the_nearest_Ir_site_A": 1.3}, "Ru_to_that_A": 3.77, "host_atoms_well_off_their_sites": 6, "over_the_lowest_form_eV": {"r²SCAN": 0.02}}, {"form": "C", "Ru": {"height_A": 3.23, "neighbours_A": {"Ir": [2.42, 2.58, 2.61, 2.61, 2.62, 2.64, 2.72, 2.72, 2.74, 2.78, 2.8]}, "next_atom_beyond_those_A": 3.65, "Voronoi_volume_A3": 13.8, "from_the_nearest_Ir_site_A": 0.25, "Bader_charge_e": 0.38}, "Ir_atom_farthest_off_a_site": {"height_A": 0.66, "neighbours_A": {"Ir": [2.56, 2.6, 2.6, 2.65, 2.68, 2.69, 2.69, 2.71, 2.77, 2.78, 2.85]}, "next_atom_beyond_those_A": 3.67, "Voronoi_volume_A3": 14.4, "from_the_nearest_Ir_site_A": 1.3}, "Ru_to_that_A": 6.1, "host_atoms_well_off_their_sites": 6, "over_the_lowest_form_eV": {"r²SCAN": 0.04}}, {"form": "D", "Ru": {"height_A": 0.95, "neighbours_A": {"Ir": [2.31, 2.44, 2.45, 2.55, 2.55, 2.8, 2.81, 2.83, 2.83]}, "next_atom_beyond_those_A": 3.27, "Voronoi_volume_A3": 14.1, "from_the_nearest_Ir_site_A": 1.15, "Bader_charge_e": 0.35}, "Ir_atom_farthest_off_a_site": {"height_A": 0.66, "neighbours_A": {"Ir": [2.56, 2.59, 2.6, 2.65, 2.68, 2.69, 2.69, 2.71, 2.77, 2.79, 2.83]}, "next_atom_beyond_those_A": 3.67, "Voronoi_volume_A3": 14.4, "from_the_nearest_Ir_site_A": 1.3}, "Ru_to_that_A": 4.95, "host_atoms_well_off_their_sites": 5, "over_the_lowest_form_eV": {"r²SCAN": 0.07}}, {"form": "E", "Ru": {"height_A": 0.92, "neighbours_A": {"Ir": [2.37, 2.39, 2.49, 2.49, 2.49, 2.85, 2.86, 2.87, 2.89, 2.91]}, "next_atom_beyond_those_A": 3.5, "Voronoi_volume_A3": 14.1, "from_the_nearest_Ir_site_A": 1.05, "Bader_charge_e": 0.34}, "Ir_atom_farthest_off_a_site": {"height_A": 0.53, "neighbours_A": {"Ru": [2.37], "Ir": [2.5, 2.51, 2.56, 2.58, 2.58, 2.6, 2.62, 2.7]}, "next_atom_beyond_those_A": 3.17, "Voronoi_volume_A3": 13.4, "from_the_nearest_Ir_site_A": 1.48}, "Ru_to_that_A": 2.37, "host_atoms_well_off_their_sites": 2, "over_the_lowest_form_eV": {"r²SCAN": 0.71}}, {"form": "F", "Ru": {"height_A": 1.31, "neighbours_A": {"Ir": [2.38, 2.51, 2.52, 2.54, 2.56, 2.56, 2.64, 2.67, 2.76]}, "next_atom_beyond_those_A": 3.28, "Voronoi_volume_A3": 13.6, "from_the_nearest_Ir_site_A": 0.41, "Bader_charge_e": 0.35}, "Ir_atom_farthest_off_a_site": {"height_A": 0.56, "neighbours_A": {"Ir": [2.41, 2.53, 2.54, 2.56, 2.57, 2.59, 2.61, 2.61, 2.75, 3.1]}, "next_atom_beyond_those_A": 3.54, "Voronoi_volume_A3": 13.6, "from_the_nearest_Ir_site_A": 1.5}, "Ru_to_that_A": 4.04, "host_atoms_well_off_their_sites": 3, "over_the_lowest_form_eV": {"r²SCAN": 0.8}}, {"form": "G", "Ru": {"height_A": 1.07, "neighbours_A": {"Ir": [2.48, 2.6, 2.65, 2.66, 2.69, 2.72, 2.75, 2.78, 2.82, 2.85, 3.0, 3.14]}, "next_atom_beyond_those_A": 3.32, "Voronoi_volume_A3": 14.8, "from_the_nearest_Ir_site_A": 0.43, "Bader_charge_e": 0.35}, "Ir_atom_farthest_off_a_site": {"height_A": 0.64, "neighbours_A": {"Ir": [2.42, 2.54, 2.56, 2.56, 2.57, 2.58, 2.68, 2.72, 2.81]}, "next_atom_beyond_those_A": 3.19, "Voronoi_volume_A3": 14.1, "from_the_nearest_Ir_site_A": 1.57}, "Ru_to_that_A": 4.35, "host_atoms_well_off_their_sites": 7, "over_the_lowest_form_eV": {"r²SCAN": 0.92}}], "lowest_form_over_the_lowest_state_of_Ru_here_eV": {"r²SCAN": 2.66, "PBEsol": 2.71, "RPBE": 2.39}, "main_hops": [{"hop": 1, "between_forms": ["E", "F"], "atoms_that_move_A": [["Ru", 1.02], ["Ir", 0.88], ["Ir", 0.81]], "Ru_at_the_top": {"height_A": 1.12, "neighbours_A": {"Ir": [2.32, 2.48, 2.48, 2.49, 2.51, 2.64, 2.79]}, "next_atom_beyond_those_A": 3.04, "Voronoi_volume_A3": 14.3, "Bader_charge_e": 0.35}, "top_over_its_two_ends_eV": {"r²SCAN": [0.2, 0.1]}, "top_over_the_lowest_form_eV": {"r²SCAN": 0.9}}, {"hop": 2, "between_forms": ["one that isn't listed", "one that isn't listed"], "atoms_that_move_A": [["Ir", 1.46], ["Ir", 1.06], ["Ir", 0.99], ["Ir", 0.95]], "Ir_at_the_top": {"height_A": 1.16, "neighbours_A": {"Ir": [2.44, 2.48, 2.51, 2.51, 2.54, 2.58, 2.67]}, "next_atom_beyond_those_A": 3.02, "Voronoi_volume_A3": 14.2, "Bader_charge_e": 0.01}, "top_over_the_lowest_form_eV": {"r²SCAN": 1.0}}, {"hop": 3, "between_forms": ["one that isn't listed", "one that isn't listed"], "atoms_that_move_A": [["Ir", 1.58], ["Ir", 1.51], ["Ir", 1.15], ["Ru", 1.0]], "Ru_at_the_top": {"height_A": 0.9, "neighbours_A": {"Ir": [2.51, 2.59, 2.6, 2.69, 2.7, 2.76, 2.79, 2.81, 2.88, 2.95, 3.05, 3.08, 3.18]}, "next_atom_beyond_those_A": 3.71, "Voronoi_volume_A3": 15.0, "Bader_charge_e": 0.34}, "top_over_the_lowest_form_eV": {"r²SCAN": 1.0}}, {"hop": 4, "between_forms": ["G", "one that isn't listed"], "atoms_that_move_A": [["Ir", 1.42], ["Ir", 0.98], ["Ir", 0.94], ["Ir", 0.84]], "Ir_at_the_top": {"height_A": 0.73, "neighbours_A": {"Ir": [2.44, 2.49, 2.51, 2.51, 2.53, 2.57, 2.67]}, "next_atom_beyond_those_A": 2.99, "Voronoi_volume_A3": 14.2, "Bader_charge_e": 0.01}, "top_over_the_lowest_form_eV": {"r²SCAN": 1.03}}, {"hop": 5, "between_forms": ["D", "G"], "atoms_that_move_A": [["Ir", 1.58], ["Ir", 1.52], ["Ir", 0.93], ["Ru", 0.89]], "Ru_at_the_top": {"height_A": 1.01, "neighbours_A": {"Ir": [2.51, 2.59, 2.6, 2.69, 2.7, 2.77, 2.78, 2.81, 2.86, 2.95, 3.05, 3.07, 3.19]}, "next_atom_beyond_those_A": 3.71, "Voronoi_volume_A3": 15.0, "Bader_charge_e": 0.34}, "top_over_its_two_ends_eV": {"r²SCAN": [1.0, 0.14]}, "top_over_the_lowest_form_eV": {"r²SCAN": 1.07}}], "lowest_route_along_[310]": {"hops_in_a_repeat": 15, "repeat_A": {"[310]": 6.08, "[-130]": 6.08}, "highest_hop": 5, "migration_barrier_eV": {"r²SCAN": 1.07, "PBEsol": 1.08, "RPBE": 0.94}}, "lowest_route_along_[-130]": {"hops_in_a_repeat": 15, "repeat_A": {"[310]": 6.08, "[-130]": 6.08}, "highest_hop": 5, "migration_barrier_eV": {"r²SCAN": 1.07, "PBEsol": 1.08, "RPBE": 0.94}}}], "result": {"in the perfect crystal": {"carried_in_r²SCAN_by": "Ru in place of Ir, with one Ir vacancy", "activation_energy_eV": {"r²SCAN": 4.42, "PBEsol": 4.9, "RPBE": 4.26}}, "along [310]": {"carried_in_r²SCAN_by": "Ru in place of Ir, with one Ir vacancy", "activation_energy_eV": {"r²SCAN": 2.74, "PBEsol": 2.98, "RPBE": 2.55}}, "along [-130]": {"carried_in_r²SCAN_by": "Ru in place of Ir, with one Ir vacancy", "activation_energy_eV": {"r²SCAN": 2.76, "PBEsol": 3.0, "RPBE": 2.58}}, "segregation_energy_eV_negative_if_bound": {"r²SCAN": -0.05, "PBEsol": -0.04, "RPBE": -0.04}, "easiest_top_over_the_lowest_state_in_the_perfect_crystal_eV": {"r²SCAN": 2.69, "PBEsol": 2.93, "RPBE": 2.51}, "easiest_direction_less_the_perfect_crystal_eV": {"r²SCAN": -1.68, "PBEsol": -1.92, "RPBE": -1.71}, "agreement": "The methods agree on the sign. In r²SCAN, PBEsol and RPBE the activation energy is lower along the boundary. They span 0.24 eV, or 12% of the largest.", "with_the_segregation_energy_counted": {"about": "That difference plus the segregation energy is the change in the activation energy of the flux of Ru, while it's dilute and in equilibrium with the perfect crystal. A strongly bound one soon fills its sites, and then gains less.", "easiest_direction_less_the_perfect_crystal_eV": {"r²SCAN": -1.73, "PBEsol": -1.97, "RPBE": -1.75}, "agreement": "The methods agree on the sign. In r²SCAN, PBEsol and RPBE that flux has a lower activation energy along the boundary. They span 0.24 eV, or 12% of the largest."}, "log10_rates": {"about": "The common logarithm of (kT/h) exp(−E/kT), per second, with that activation energy as E. The prefactor is assumed, and entropies and correlation are left out, so it may be off by a few powers of ten.", "at_100_C": {"easiest direction": {"r²SCAN": -24.1, "PBEsol": -27.4, "RPBE": -21.5, "spread": 5.9}, "perfect crystal": {"r²SCAN": -46.8, "PBEsol": -53.3, "RPBE": -44.6, "spread": 8.7}}, "at_400_C": {"easiest direction": {"r²SCAN": -7.4, "PBEsol": -9.2, "RPBE": -5.9, "spread": 3.3}, "perfect crystal": {"r²SCAN": -19.9, "PBEsol": -23.5, "RPBE": -18.7, "spread": 4.8}}}}, "structures": {"of": "Ru in place of Ir, with one Ir vacancy, at the boundary, relaxed in r²SCAN", "cell_A": [[6.0794, 6.0794, 0.0], [-6.0794, 6.0794, 0.0], [-1.2228, -2.4329, 27.4378]], "boundary_at_z_A": 13.72, "symbols": "Ir Ir Ir Ir Ir Ir Ir Ir Ir Ir Ir Ir Ir Ir Ir Ir Ir Ir Ir Ir Ir Ir Ir Ir Ir Ir Ir Ir Ir Ir Ir Ir Ir Ir Ir Ir Ir Ir Ir Ir Ir Ir Ir Ir Ir Ir Ir Ir Ir Ir Ir Ir Ir Ir Ir Ir Ir Ir Ir Ir Ir Ir Ir Ir Ir Ir Ir Ir Ir Ir Ir Ir Ir Ir Ir Ir Ir Ir Ir Ir Ir Ir Ir Ir Ir Ir Ir Ir Ir Ir Ir Ir Ir Ir Ir Ir Ir Ir Ir Ir Ir Ir Ir Ir Ir Ir Ir Ir Ir Ir Ir Ir Ir Ir Ir Ir Ir Ir Ir Ir Ir Ir Ir Ir Ir Ir Ir Ir Ir Ir Ir Ir Ir Ir Ir Ir Ir Ir Ru", "lowest_form_A": [[-0.0, 0.0, 0.86], [2.44, 1.23, 1.17], [3.64, 4.85, 1.17], [4.85, 2.44, 1.17], [1.23, 3.64, 1.17], [4.26, -0.62, 26.27], [-0.62, 1.84, 26.27], [0.59, -1.84, 26.27], [3.05, 3.05, 26.27], [1.82, 0.61, 26.57], [-0.0, 6.08, 0.86], [2.44, 7.31, 1.17], [3.64, 10.93, 1.17], [4.85, 8.52, 1.17], [1.23, 9.71, 1.17], [4.26, 5.46, 26.27], [-0.62, 7.92, 26.27], [0.59, 4.24, 26.27], [3.05, 9.13, 26.27], [1.82, 6.69, 26.57], [0.61, 1.81, 3.01], [5.47, 4.27, 3.01], [1.81, 5.47, 3.01], [4.27, 0.61, 3.01], [3.04, 3.04, 3.05], [1.21, 3.64, 4.95], [2.44, 1.2, 4.95], [3.65, 4.88, 4.95], [4.88, 2.43, 4.95], [0.0, 0.0, 4.95], [5.46, 4.26, 6.88], [0.62, 1.82, 6.88], [3.04, 3.04, 6.88], [1.82, 5.46, 6.88], [4.26, 0.62, 6.88], [0.0, -0.0, 8.81], [1.2, 3.65, 8.81], [4.88, 2.43, 8.81], [3.64, 4.87, 8.81], [2.44, 1.2, 8.81], [3.04, 3.04, 10.72], [1.82, -0.61, 10.74], [5.47, 4.26, 10.75], [0.61, 1.82, 10.75], [4.27, 0.61, 10.76], [4.85, 2.45, 12.62], [2.44, 1.23, 12.57], [3.64, 4.84, 12.57], [1.23, 3.63, 12.62], [0.0, -0.0, 12.85], [3.04, 3.04, 14.64], [1.8, 0.6, 14.89], [0.58, 4.36, 14.95], [-0.6, 1.81, 14.9], [4.35, -0.58, 14.95], [1.22, 2.46, 16.71], [3.65, 1.23, 16.72], [2.44, -1.22, 16.71], [-0.01, -0.01, 16.77], [3.04, 3.04, 18.64], [4.27, -0.59, 18.61], [0.59, 4.27, 18.62], [-0.62, 1.84, 18.66], [1.83, 0.62, 18.66], [4.86, 3.65, 20.55], [2.44, -1.21, 20.57], [3.65, 1.23, 20.56], [1.2, 2.43, 20.57], [-0.0, -0.01, 20.58], [3.02, 3.04, 22.49], [-0.63, 1.81, 22.48], [0.63, -1.82, 22.48], [4.25, -0.59, 22.49], [1.81, 0.62, 22.49], [4.86, 3.65, 24.39], [2.43, -1.2, 24.44], [3.63, 1.22, 24.44], [1.21, 2.42, 24.43], [0.0, 0.0, 24.43], [0.61, 7.89, 3.01], [5.48, 10.35, 3.01], [1.81, 11.55, 3.01], [4.27, 6.69, 3.01], [3.04, 9.12, 3.05], [1.2, 9.72, 4.95], [2.44, 7.28, 4.95], [3.65, 10.95, 4.95], [4.88, 8.51, 4.95], [0.0, 6.08, 4.95], [5.46, 10.34, 6.88], [0.62, 7.9, 6.88], [3.04, 9.12, 6.88], [1.82, 11.54, 6.88], [4.26, 6.7, 6.88], [0.0, 6.08, 8.81], [1.21, 9.72, 8.81], [4.87, 8.51, 8.81], [3.65, 10.95, 8.81], [2.43, 7.28, 8.81], [3.04, 9.12, 10.72], [1.81, 5.47, 10.75], [5.47, 10.35, 10.76], [0.61, 7.88, 10.76], [4.26, 6.68, 10.74], [4.85, 8.52, 12.57], [2.46, 7.3, 12.62], [3.62, 10.93, 12.62], [1.23, 9.72, 12.57], [0.0, 6.08, 12.88], [3.03, 9.12, 14.63], [1.71, 6.67, 14.95], [0.59, 10.35, 14.9], [-0.6, 7.81, 14.96], [4.27, 5.48, 14.89], [4.86, 9.74, 16.72], [1.2, 8.51, 16.73], [3.63, 7.29, 16.71], [2.42, 4.86, 16.72], [3.03, 9.12, 18.65], [4.24, 5.46, 18.66], [0.6, 10.32, 18.65], [-0.6, 7.9, 18.61], [1.8, 6.68, 18.62], [4.86, 9.74, 20.56], [2.42, 4.86, 20.56], [3.64, 7.31, 20.56], [1.2, 8.5, 20.56], [-0.0, 6.07, 20.56], [3.02, 9.12, 22.49], [-0.61, 7.89, 22.49], [0.61, 4.25, 22.49], [4.26, 5.47, 22.48], [1.82, 6.68, 22.5], [4.86, 9.72, 24.39], [2.43, 4.87, 24.43], [3.63, 7.29, 24.44], [1.21, 8.5, 24.43], [0.01, 6.08, 24.44], [4.86, 3.64, 16.7]], "top_of_the_easiest_route_A": [[-0.0, 0.0, 0.86], [2.44, 1.23, 1.17], [3.64, 4.85, 1.17], [4.85, 2.44, 1.17], [1.23, 3.64, 1.17], [4.26, -0.62, 26.27], [-0.62, 1.84, 26.27], [0.59, -1.84, 26.27], [3.05, 3.05, 26.27], [1.82, 0.61, 26.57], [-0.0, 6.08, 0.86], [2.44, 7.31, 1.17], [3.64, 10.93, 1.17], [4.85, 8.52, 1.17], [1.23, 9.71, 1.17], [4.26, 5.46, 26.27], [-0.62, 7.92, 26.27], [0.59, 4.24, 26.27], [3.05, 9.13, 26.27], [1.82, 6.69, 26.57], [0.61, 1.81, 3.0], [5.47, 4.27, 3.0], [1.81, 5.47, 3.01], [4.27, 0.61, 3.01], [3.04, 3.04, 3.04], [1.21, 3.65, 4.95], [2.44, 1.21, 4.95], [3.65, 4.88, 4.95], [4.88, 2.43, 4.95], [0.0, -0.0, 4.95], [5.46, 4.26, 6.87], [0.62, 1.82, 6.87], [3.04, 3.04, 6.87], [1.82, 5.46, 6.87], [4.26, 0.62, 6.87], [0.01, -0.0, 8.8], [1.22, 3.64, 8.79], [4.87, 2.44, 8.8], [3.65, 4.88, 8.8], [2.44, 1.2, 8.8], [3.03, 3.02, 10.71], [1.81, -0.6, 10.74], [5.47, 4.26, 10.73], [0.6, 1.81, 10.74], [4.27, 0.6, 10.74], [4.86, 2.44, 12.56], [2.4, 1.25, 12.61], [3.63, 4.84, 12.57], [1.24, 3.62, 12.57], [0.0, 0.02, 12.84], [3.02, 2.94, 14.67], [0.58, 4.27, 14.9], [-0.6, 1.82, 14.9], [4.86, 3.65, 16.69], [1.22, 2.41, 16.69], [3.65, 1.21, 16.77], [2.42, -1.21, 16.77], [0.02, 0.04, 16.74], [3.03, 3.05, 18.64], [4.25, -0.61, 18.66], [0.6, 4.25, 18.65], [-0.61, 1.83, 18.65], [1.82, 0.61, 18.66], [4.86, 3.66, 20.57], [2.43, -1.22, 20.57], [3.65, 1.23, 20.57], [1.21, 2.43, 20.58], [-0.01, 0.01, 20.57], [3.02, 3.04, 22.49], [-0.62, 1.81, 22.5], [0.61, -1.83, 22.49], [4.26, -0.6, 22.49], [1.82, 0.61, 22.5], [4.86, 3.65, 24.4], [2.43, -1.21, 24.43], [3.63, 1.22, 24.44], [1.22, 2.42, 24.44], [0.01, 0.0, 24.44], [0.61, 7.89, 3.0], [5.48, 10.35, 3.0], [1.81, 11.55, 3.01], [4.27, 6.69, 3.01], [3.04, 9.12, 3.04], [1.21, 9.72, 4.95], [2.43, 7.28, 4.95], [3.65, 10.95, 4.94], [4.88, 8.51, 4.95], [-0.0, 6.08, 4.95], [5.46, 10.34, 6.87], [0.62, 7.9, 6.87], [3.04, 9.12, 6.87], [1.82, 11.54, 6.87], [4.26, 6.7, 6.87], [-0.0, 6.08, 8.8], [1.21, 9.72, 8.8], [4.87, 8.51, 8.79], [3.65, 10.95, 8.8], [2.44, 7.28, 8.8], [3.06, 9.13, 10.71], [1.81, 5.48, 10.74], [5.49, 10.35, 10.74], [0.62, 7.9, 10.74], [4.27, 6.68, 10.74], [4.85, 8.53, 12.56], [2.46, 7.32, 12.57], [3.68, 10.91, 12.6], [1.23, 9.72, 12.56], [0.01, 6.06, 12.83], [3.05, 9.23, 14.67], [1.77, 6.67, 14.87], [0.66, 10.43, 14.89], [-0.67, 7.8, 14.89], [4.3, 5.49, 14.88], [4.85, 9.75, 16.69], [1.2, 8.51, 16.69], [3.64, 7.33, 16.68], [2.43, 4.83, 16.68], [-0.03, 6.04, 16.74], [3.04, 9.11, 18.64], [4.24, 5.47, 18.63], [0.59, 10.32, 18.64], [-0.6, 7.92, 18.64], [1.83, 6.69, 18.64], [4.86, 9.73, 20.57], [2.44, 4.87, 20.56], [3.63, 7.3, 20.56], [1.2, 8.5, 20.58], [0.01, 6.06, 20.57], [3.02, 9.12, 22.49], [-0.61, 7.89, 22.49], [0.62, 4.25, 22.5], [4.25, 5.48, 22.5], [1.82, 6.69, 22.5], [4.86, 9.72, 24.4], [2.43, 4.87, 24.44], [3.63, 7.29, 24.44], [1.22, 8.5, 24.44], [0.01, 6.08, 24.44], [3.06, -0.0, 14.62]]}, "notes_on_the_results": {"doubts": ["For Ru in place of Ir, with one Ir vacancy, in the perfect crystal: the final single point at its highest point in any direction is magnetic, which lowers it by 0.11 eV in r²SCAN, and it wasn't relaxed in that state."]}, "run_times": ["search for forms and paths on the learned potential PET-MAD, 22 runs (107 to 141 atoms): 2 to 4,686 s each on 8 vCPUs (AMD EPYC, Intel Xeon).", "search for forms and paths on the learned potential PET-MAD, 2 runs (139 to 141 atoms): 2,703 to 7,802 s each on 16 vCPUs (AMD EPYC).", "force constants on the learned potential PET-MAD, from which DFT's optimiser starts, 36 runs (139 to 141 atoms): 41 to 253 s each on 8 vCPUs (AMD EPYC, Intel Xeon).", "r²SCAN relaxations of forms, paths and saddles in the DFT code, 39 runs (139 to 141 atoms): 16 to 274 s each on one H100.", "r²SCAN single point, with a search for lower electronic states, in the DFT code, 26 runs (107 to 141 atoms): 45 to 101 s each on one H100.", "PBEsol stresses of the perfect crystal, for its lattice, in the DFT code (1 atoms): 5 s on 16 vCPUs (AMD EPYC).", "PBEsol single point, with a search for lower electronic states, in the DFT code, 11 runs (139 to 141 atoms): 24 to 31 s each on one H100.", "RPBE stresses of the perfect crystal, for its lattice, in the DFT code (1 atoms): 5 s on 16 vCPUs (AMD EPYC).", "RPBE single point, with a search for lower electronic states, in the DFT code, 11 runs (139 to 141 atoms): 24 to 39 s each on one H100.", "r²SCAN single point, with a search for lower electronic states, in the DFT code, 2 runs (108 to 140 atoms): 49 to 59 s each on one H200.", "r²SCAN relaxations of forms, paths and saddles in the DFT code, 7 runs (107 to 108 atoms): 342 to 1,075 s each on 8 vCPUs (AMD EPYC 9755, Intel Xeon).", "r²SCAN single point, with a search for lower electronic states, in the DFT code (108 atoms): 365 s on 16 vCPUs (AMD EPYC).", "PBEsol single point, with a search for lower electronic states, in the DFT code, 5 runs (107 to 108 atoms): 206 to 505 s each on 8 vCPUs (AMD EPYC, AMD EPYC 9755).", "RPBE single point, with a search for lower electronic states, in the DFT code, 5 runs (107 to 108 atoms): 249 to 1,251 s each on 8 vCPUs (AMD EPYC, AMD EPYC 9755)."]}